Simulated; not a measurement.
{"formula": "NbRhPt4", "space_group": "Cmmm", "property": "magnetic ground state among collinear orders", "method": {"name": "r²SCAN", "program": "dft", "known_error": "On metals with no moment on V to Ni or in an f shell in our tests, it told rightly whether a magnet has a net moment or is an antiferromagnet in 4 of 7, gave moments to 7 of 18 that have no magnetic order, and made weak magnets' moments several times too large. Its competing phases and elements may have used one too. Put on one zero, their energies agreed within 0.13 meV per atom in nine of ten, but about one magnetic run in fifty ended in another state."}, "notes": ["The moments are spins alone, and a site's is that within a sphere whose radius is about 0.4 of its atom's shortest bond.", "A label such as Pt1 counts that element's sites, in the structure's order.", "The values with spin–orbit coupling rest on a further run, with no atom moved and the spins started along c. All the others leave it out."], "caution": "Some of these results are doubtful; see the notes after them.", "structure": {"cell": {"a": 3.908, "b": 11.898, "c": 3.942}, "sites": [["Nb", "2a", 0, 0, 0], ["Rh", "2c", 0.5, 0, 0.5], ["Pt", "4i", 0, 0.3416, 0], ["Pt", "4j", 0, 0.1638, 0.5]], "relaxed_in": "r²SCAN", "starting_structure": "a guess, made by putting other elements into another crystal's structure, and relaxing or resizing it with learned potentials"}, "values": {"magnetic_order": "ferromagnetic", "kind_of_order_is_decided_in_this_method": false, "net_moment_μB_per_formula_unit": 0.43, "magnetisation_T": 0.054, "site_moments_μB": {"Rh": 0.21, "Pt1": 0.08, "Pt2": 0.05}, "spin_polarisation_at_fermi_level_percent": -8, "with_spin_orbit": {"sizes_of_spin_moments_μB": {"Rh": 0.01}, "net_spin_moment_μB_per_formula_unit": 0.02}, "without_it_on_the_same_k_points": {"sizes_of_spin_moments_μB": {"Rh": 0.17}, "net_spin_moment_μB_per_formula_unit": 0.32}, "list_of_orders": [{"order": "parallel spins", "energy_meV_per_magnetic_atom": 0}, {"order": "no moments", "energy_meV_per_magnetic_atom": 3.6}]}, "ground_state": {"method": "r²SCAN", "program": "dft", "energy_above_hull_meV_per_atom": 0}, "notes_on_the_results": {"notes": ["By their coarse meshes of k-points, the list's energies can be several meV off.", "The polarisation is averaged over about 0.1 eV, and is negative since it favours the minority spin.", "The magnetic order is undecided, since the lowest states are too close to rank with confidence. One of them has no moments, and the values are for another. DFT often gives a metal weak moments that the real one lacks, so this one's may not be real.", "This is the lowest state found from seven collinear starts. The list's distances and energies, per Rh, are from rougher runs with fewer k-points, on the structure relaxed from parallel spins. With the two compared states relaxed and with the full k-points, the best other state lies 2.8 meV per Rh higher.", "Its states at the Fermi level have no value with spin–orbit coupling, since the ground state and the further runs with it and without it don't all have the same net moment, which may or may not be the coupling's doing.", "The moments vanish in a run with spin–orbit coupling, so the magnetic order that is given may exist only without it."]}}